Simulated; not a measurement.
{"series": "On fluorinated wurtzite ZnO(10-10), with 11.9 F per nm², one Zn atom takes one NMe₃ after another", "what_changes": "their number", "about": "These values are gathered from the members' own records, and the series may have further members that aren't given here. A pair of members is compared in the methods that have both. The methods disagree on it if two put it in opposite orders, each by more than any stated margin, and it's otherwise too close to tell if one is within that margin. Signs are counted likewise. A percentage is null where the mean size is within the margin. Agreement between methods doesn't show that they're right.", "quantities": [{"quantity": "the energy to take up the last ligand, in eV", "methods_and_checks": ["A model of a step in thermal atomic layer etching. Materials and reagents are varied systematically, so this pair needn't be a known or workable etch. Each value is the energy of its equation's right side less the left, so a large positive one is a very unfavourable step. What isn't in square brackets is a gas. Each gas is the one written molecule, though some would condense or form dimers, as those of Al and Ga do strongly. Plane-wave PAW DFT, with no zero-point terms. Learned potentials proposed the structures, r²SCAN+rVV10 converged them, and any other method is a single point on those. RPBE has no dispersion term, so can put a state that dispersion binds, as it does a large adsorbed molecule, far too high. This sort of step hasn't been checked against measurements on surfaces. With two or more ligands on the atom, one search alone can miss a far lower form. "], "members": [{"member": "1", "note": "[surface] + NMe₃ → [Zn with 1 NMe₃]. With 1 NMe₃, 1 of the surface's own O has changed site. That state's energy includes this, on which the methods can differ much. With 1 NMe₃, the Zn atom has moved 4.7 Å from its site, and is already partly removed. NMe₃ is trimethylamine. The whole face can rebuild to a lower form.", "r²SCAN+rVV10": -1.86, "HSE06-D3(BJ)": -1.49, "rev-vdW-DF2": -1.41, "RPBE": -0.21, "ωB97M-V": -1.82}, {"member": "2", "note": "[Zn with 1 NMe₃] + NMe₃ → [Zn with 2 NMe₃]. With 1 NMe₃, 1 of the surface's own O has changed site. That state's energy includes this, on which the methods can differ much. With 1 NMe₃, the Zn atom has moved 4.7 Å from its site, and is already partly removed. With 2 NMe₃, 1 of the surface's own O has changed site. That state's energy includes this, on which the methods can differ much. With 2 NMe₃, the Zn atom has moved 3.8 Å from its site, and is already partly removed. NMe₃ is trimethylamine. By a learned potential, the surface with 2 NMe₃ on its Zn atom is metastable by about 0.9 eV. The whole face can rebuild to a lower form.", "r²SCAN+rVV10": -0.79, "HSE06-D3(BJ)": -0.65, "rev-vdW-DF2": -0.65, "RPBE": 0.48, "ωB97M-V": -0.77}], "agreement": {"margin": 0.03, "all methods but RPBE": {"on_each_member's_sign": {"agree": 2, "disagree": 0}, "on_each_pair's_order": {"agree": 1, "disagree": 0}}, "all methods": {"on_each_member's_sign": {"agree": 1, "disagree": 1}, "on_each_pair's_order": {"agree": 1, "disagree": 0}}, "HSE06-D3(BJ) against r²SCAN+rVV10": {"on_each_member's_sign": {"agree": 2, "disagree": 0}, "on_each_pair's_order": {"agree": 1, "disagree": 0}, "mean_difference": 0.255, "mean_absolute_difference_as_percent_of_the_mean_size": 19.2, "mean_absolute_difference_in_changes_between_members_as_percent_of_their_mean_size": 21.5}, "rev-vdW-DF2 against r²SCAN+rVV10": {"on_each_member's_sign": {"agree": 2, "disagree": 0}, "on_each_pair's_order": {"agree": 1, "disagree": 0}, "mean_difference": 0.295, "mean_absolute_difference_as_percent_of_the_mean_size": 22.3, "mean_absolute_difference_in_changes_between_members_as_percent_of_their_mean_size": 29.0}, "ωB97M-V against r²SCAN+rVV10": {"on_each_member's_sign": {"agree": 2, "disagree": 0}, "on_each_pair's_order": {"agree": 1, "disagree": 0}, "mean_difference": 0.03, "mean_absolute_difference_as_percent_of_the_mean_size": 2.3, "mean_absolute_difference_in_changes_between_members_as_percent_of_their_mean_size": 1.9}, "RPBE against r²SCAN+rVV10": {"on_each_member's_sign": {"agree": 1, "disagree": 1}, "on_each_pair's_order": {"agree": 1, "disagree": 0}, "mean_difference": 1.46, "mean_absolute_difference_as_percent_of_the_mean_size": 110.2, "mean_absolute_difference_in_changes_between_members_as_percent_of_their_mean_size": 35.5}}}, {"quantity": "the energy for the atom to leave with its ligands, in eV", "methods_and_checks": ["A model of a step in thermal atomic layer etching. Materials and reagents are varied systematically, so this pair needn't be a known or workable etch. Each value is the energy of its equation's right side less the left, so a large positive one is a very unfavourable step. What isn't in square brackets is a gas. Each gas is the one written molecule, though some would condense or form dimers, as those of Al and Ga do strongly. Plane-wave PAW DFT, with no zero-point terms. Learned potentials proposed the structures, r²SCAN+rVV10 converged them, and any other method is a single point on those. RPBE has no dispersion term, so can put a state that dispersion binds, as it does a large adsorbed molecule, far too high. This sort of step hasn't been checked against measurements on surfaces. With two or more ligands on the atom, one search alone can miss a far lower form. "], "members": [{"member": "1", "note": "[Zn with 1 NMe₃] → [vacancy] + ZnF₂(NMe₃). With 1 NMe₃, 1 of the surface's own O has changed site. That state's energy includes this, on which the methods can differ much. With 1 NMe₃, the Zn atom has moved 4.7 Å from its site, and is already partly removed. Around the vacancy, 1 of the surface's own O has changed site. That state's energy includes this, on which the methods can differ much. The whole face can rebuild to a lower form.", "r²SCAN+rVV10": 3.47, "HSE06-D3(BJ)": 3.05, "rev-vdW-DF2": 2.66, "RPBE": 0.99, "ωB97M-V": 3.4}, {"member": "2", "note": "[Zn with 2 NMe₃] → [vacancy] + ZnF₂(NMe₃)₂. With 2 NMe₃, 1 of the surface's own O has changed site. That state's energy includes this, on which the methods can differ much. With 2 NMe₃, the Zn atom has moved 3.8 Å from its site, and is already partly removed. Around the vacancy, 1 of the surface's own O has changed site. That state's energy includes this, on which the methods can differ much. By a learned potential, the surface with 2 NMe₃ on its Zn atom is metastable by about 0.9 eV. The whole face can rebuild to a lower form.", "r²SCAN+rVV10": 3.19, "HSE06-D3(BJ)": 2.75, "rev-vdW-DF2": 2.42, "RPBE": 0.09, "ωB97M-V": 3.14}], "agreement": {"margin": 0.03, "all methods but RPBE": {"on_each_member's_sign": {"agree": 2, "disagree": 0}, "on_each_pair's_order": {"agree": 1, "disagree": 0}}, "all methods": {"on_each_member's_sign": {"agree": 2, "disagree": 0}, "on_each_pair's_order": {"agree": 1, "disagree": 0}}, "HSE06-D3(BJ) against r²SCAN+rVV10": {"on_each_member's_sign": {"agree": 2, "disagree": 0}, "on_each_pair's_order": {"agree": 1, "disagree": 0}, "mean_difference": -0.43, "mean_absolute_difference_as_percent_of_the_mean_size": 12.9, "mean_absolute_difference_in_changes_between_members_as_percent_of_their_mean_size": 7.1}, "rev-vdW-DF2 against r²SCAN+rVV10": {"on_each_member's_sign": {"agree": 2, "disagree": 0}, "on_each_pair's_order": {"agree": 1, "disagree": 0}, "mean_difference": -0.79, "mean_absolute_difference_as_percent_of_the_mean_size": 23.7, "mean_absolute_difference_in_changes_between_members_as_percent_of_their_mean_size": 14.3}, "ωB97M-V against r²SCAN+rVV10": {"on_each_member's_sign": {"agree": 2, "disagree": 0}, "on_each_pair's_order": {"agree": 1, "disagree": 0}, "mean_difference": -0.06, "mean_absolute_difference_as_percent_of_the_mean_size": 1.8, "mean_absolute_difference_in_changes_between_members_as_percent_of_their_mean_size": 7.1}, "RPBE against r²SCAN+rVV10": {"on_each_member's_sign": {"agree": 2, "disagree": 0}, "on_each_pair's_order": {"agree": 1, "disagree": 0}, "mean_difference": -2.79, "mean_absolute_difference_as_percent_of_the_mean_size": 83.8, "mean_absolute_difference_in_changes_between_members_as_percent_of_their_mean_size": 221.4}}}, {"quantity": "the energy of the whole removal from this site, in eV", "methods_and_checks": ["A model of a step in thermal atomic layer etching. Materials and reagents are varied systematically, so this pair needn't be a known or workable etch. Each value is the energy of its equation's right side less the left, so a large positive one is a very unfavourable step. What isn't in square brackets is a gas. Each gas is the one written molecule, though some would condense or form dimers, as those of Al and Ga do strongly. Plane-wave PAW DFT, with no zero-point terms. Learned potentials proposed the structures, r²SCAN+rVV10 converged them, and any other method is a single point on those. RPBE has no dispersion term, so can put a state that dispersion binds, as it does a large adsorbed molecule, far too high. This sort of step hasn't been checked against measurements on surfaces. With two or more ligands on the atom, one search alone can miss a far lower form. "], "members": [{"member": "1", "note": "[surface] + NMe₃ → [vacancy] + ZnF₂(NMe₃). Around the vacancy, 1 of the surface's own O has changed site. That state's energy includes this, on which the methods can differ much. The whole face can rebuild to a lower form.", "r²SCAN+rVV10": 1.61, "HSE06-D3(BJ)": 1.56, "rev-vdW-DF2": 1.26, "RPBE": 0.78, "ωB97M-V": 1.59}, {"member": "2", "note": "[surface] + 2 NMe₃ → [vacancy] + ZnF₂(NMe₃)₂. Around the vacancy, 1 of the surface's own O has changed site. That state's energy includes this, on which the methods can differ much. The whole face can rebuild to a lower form.", "r²SCAN+rVV10": 0.54, "HSE06-D3(BJ)": 0.61, "rev-vdW-DF2": 0.37, "RPBE": 0.37, "ωB97M-V": 0.55}], "agreement": {"margin": 0.03, "all methods but RPBE": {"on_each_member's_sign": {"agree": 2, "disagree": 0}, "on_each_pair's_order": {"agree": 1, "disagree": 0}}, "all methods": {"on_each_member's_sign": {"agree": 2, "disagree": 0}, "on_each_pair's_order": {"agree": 1, "disagree": 0}}, "HSE06-D3(BJ) against r²SCAN+rVV10": {"on_each_member's_sign": {"agree": 2, "disagree": 0}, "on_each_pair's_order": {"agree": 1, "disagree": 0}, "mean_difference": 0.01, "mean_absolute_difference_as_percent_of_the_mean_size": 5.6, "mean_absolute_difference_in_changes_between_members_as_percent_of_their_mean_size": 11.2}, "rev-vdW-DF2 against r²SCAN+rVV10": {"on_each_member's_sign": {"agree": 2, "disagree": 0}, "on_each_pair's_order": {"agree": 1, "disagree": 0}, "mean_difference": -0.26, "mean_absolute_difference_as_percent_of_the_mean_size": 24.2, "mean_absolute_difference_in_changes_between_members_as_percent_of_their_mean_size": 16.8}, "ωB97M-V against r²SCAN+rVV10": {"on_each_member's_sign": {"agree": 2, "disagree": 0}, "on_each_pair's_order": {"agree": 1, "disagree": 0}, "mean_difference": -0.005, "mean_absolute_difference_as_percent_of_the_mean_size": 1.4, "mean_absolute_difference_in_changes_between_members_as_percent_of_their_mean_size": 2.8}, "RPBE against r²SCAN+rVV10": {"on_each_member's_sign": {"agree": 2, "disagree": 0}, "on_each_pair's_order": {"agree": 1, "disagree": 0}, "mean_difference": -0.5, "mean_absolute_difference_as_percent_of_the_mean_size": 46.5, "mean_absolute_difference_in_changes_between_members_as_percent_of_their_mean_size": 61.7}}}]}